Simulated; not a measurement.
{"material": "Pm-3m YAg(110) on F-43m BN(110)", "family": "metals on semiconductors and insulators", "design": {"substrate": "BN F-43m", "film": "YAg", "fit": 1}, "method": "One abrupt interface between two stoichiometric slabs in vacuum, at 0 K, with the film strained to the substrate. Indices are on the axes of each space group's standard setting. Each crystal was relaxed beforehand in r²SCAN+rVV10 in VASP. The learned potential PET-MAD ranked its faces and endings, and with D3 chose the arrangement, and but for magnetic metals and some other magnets set the film's thinning and inner displacements and each slab's far face, which DFT holds as they are. r²SCAN+rVV10 in our DFT code (PAW, 480 eV, dipole correction) relaxed up to 6 Å on each side of the interface, and the same atoms of each slab alone, for up to three pairs of endings. The values are those of the pair with the highest work of separation less the cost of its two cuts, which is the potential's less what the bare slabs gain in DFT. Band edges are those of the unstrained bulk crystals in HSE06, plus any spin–orbit shift from r²SCAN in VASP, lined up by the atoms' potentials in each slab's middle, and followed to the interface along any field there.", "check_against_measurements": {"summary": "The barriers were compared with published measurements on 249 pairs, whatever face was measured and with a pair's two barriers related by its measured gap, and were 0.45 eV off for electrons and 0.53 for holes (root mean square), with the largest misses on wide gaps. Their differences between two substrates under one metal beat predicting none, though for electrons only narrowly without the gaps of over 5 eV, but those between two metals on one substrate didn't: they were 0.44 eV off against 0.38, though 70% of those measured at 0.2 eV or more had the right sign. The works were compared with those of 62 pairs, mostly from liquid drops on ceramics or glass and then raised by 28% (the median by which the solid metals' calculated surface energies exceed their liquids' measured surface tensions), and were 0.76 J/m² too high on average, most of all on nitrides, SiC and diamond, and their differences were worse than predicting none (1.04 against 0.54 J/m²). The dipole is unchecked. Where two metals' barriers were calculated to differ by 0.65 eV or more, the measured difference was typically a third of that, so a ranking of metals is the calculation's, and may not hold in real contacts. The 25 electron barriers that were calculated at 0.6 eV or less, with 1.5 eV or more for holes, were 0.5 eV too low on average. About a fifth of the library was added after this comparison: most of its magnets, ordered alloys and semimetals, every crystal of over 24 atoms, and those with Pr, Nd or a noble gas. Eleven electron barriers with those metals, seven of them Cr's, were then 0.77 eV off, or 0.43 without Cr on BN, which was 2.2 eV too low. Three more were stopped unfinished.", "properties": {"electron barrier": {"bar": "missed, with an error in a change of substrate of 0.63 eV, against a bar of 0.40 and 1.31 for predicting no change", "least_change_taken_as_resolved": "0.65 eV"}, "hole barrier": {"bar": "missed, with an error in a change of substrate of 0.80 eV, against a bar of 0.40 and 1.71 for predicting no change", "least_change_taken_as_resolved": "0.8 eV"}}, "failed": {"a barrier's change between two metals on one substrate": "an error of 0.44 eV, against a bar of 0.40 and 0.38 for predicting no change", "work of separation": "an error in a change of 1.04 J/m², against a bar of 0.45 and 0.54 for predicting no change"}}, "known_limit": "Against measurements of liquid metals on crystals with a gap, this method's works of separation did worse than predicting no change. They are those of ideal, clean faces, and can be many times the measured ones, above all on diamond, SiC and nitrides. Our DFT code often warns that a k-mesh, which is shifted off Γ, lacks the crystal's symmetry. For 107 bulk crystals with that warning, the HSE06 gaps were within 0.1 eV of VASP's. Its effect on the slabs is untested.", "warnings": ["Nothing tests whether the two crystals would react, or whether this interface could be grown. Other faces, endings or oxygen contents can give very different values."], "substrate": {"formula": "BN", "space_group": "F-43m", "lattice_lengths_A": [3.611, 3.611, 3.611], "face": "(110)", "cells_in_the_ending": 1, "outer_planes_before_relaxing": "BN, BN at 1.3 Å, BN at 2.6 Å", "hse06_gap_eV": 5.79, "r2scan_rvv10_gap_without_spin_orbit_coupling_eV": 4.96, "spin_orbit_coupling_included": false, "bare_ionisation_energy_eV": 7.97, "bare_electron_affinity_eV": 2.18}, "film": {"formula": "YAg", "space_group": "Pm-3m", "lattice_lengths_A": [3.61, 3.61, 3.61], "face": "(110)", "cells_in_the_ending": 1, "outer_planes_before_relaxing": "YAg, YAg at 2.6 Å", "note": "The lattice lengths are the unstrained crystal's, and the bare levels the strained film's.", "bare_work_function_eV": 3.39}, "fit": "1 cell of YAg(110) on 2 of BN(110), with [001] along [001], in 18.4 Å² and 54 atoms; the film is strained by +0.0% and +0.0% in the plane and +0.0% along its normal", "values": {"electron_barrier_eV": 2.82, "hole_barrier_eV": 2.97, "work_of_separation_J_per_m2": 1.72, "shortest_distance_across_A": 2.43, "interface_dipole_eV": -1.61}, "standard_errors": {}, "definitions": {"electron_barrier_eV": "The substrate's conduction edge less the Fermi level.", "hole_barrier_eV": "The Fermi level less the substrate's valence edge.", "work_of_separation_J_per_m2": "The energy to part the interface into two relaxed slabs, with the film still strained.", "shortest_distance_across_A": "The shortest distance between an atom of the substrate and one of the film.", "interface_dipole_eV": "How far joining raises the film's levels against the substrate's, from where a common vacuum level puts them."}, "search": ["the learned potential PET-MAD, with D3's dispersion, relaxed 32 placings, and has a work of separation of 1.92 J/m² for this one", "BN ends, before relaxing and in one cell of its face, in BN, BN at 1.3 Å, BN at 2.6 Å", "YAg ends, before relaxing and in one cell of its face, in YAg, YAg at 2.6 Å"], "other_endings": [], "bonding": "shortest distance across 2.43 Å (Y–N, the film's atom first); contacts within 1.17 times their covalent radii and 0.7 Å of both atoms' shortest: Y–N 10.8 per nm² at 2.43 Å, Y–B 10.8 per nm² at 2.51–2.95 Å", "structure": {"cell_A": [[0.0, 3.611, 0.0], [-5.106, 0.0, 0.0], [0.0, 0.0, 38.4]], "symbols": "B N B N B N B N B N B N B N B N B N B N B N B N B N B N B N B N B N B N B N B N B N B N Y Ag Y Ag Y Ag Y Ag Y Ag", "substrate_atoms": 44, "positions_from_the_learned_potential_A": [[-2.55, 3.42, 6.78], [-1.28, 2.76, 6.56], [-1.28, 1.8, 7.78], [-2.55, 0.92, 7.8], [-2.55, 3.61, 9.12], [-1.28, 2.71, 9.11], [-1.28, 1.81, 10.37], [-2.55, 0.9, 10.37], [-2.55, 3.61, 11.65], [-1.28, 2.71, 11.65], [-1.28, 1.81, 12.93], [-2.55, 0.9, 12.93], [-2.55, 0.0, 14.2], [-1.28, 2.71, 14.2], [-1.28, 1.81, 15.48], [-2.55, 0.9, 15.48], [-2.55, 0.0, 16.73], [-1.27, 2.71, 16.76], [-1.28, 1.81, 18.03], [-2.55, 0.94, 18.02], [-2.55, 3.56, 19.16], [-1.29, 2.75, 19.3], [-0.0, 3.42, 6.78], [-3.83, 2.76, 6.56], [-3.83, 1.8, 7.78], [-0.0, 0.92, 7.8], [-5.11, 3.61, 9.12], [-3.83, 2.71, 9.11], [-3.83, 1.81, 10.37], [-5.11, 0.9, 10.37], [0.0, 3.61, 11.65], [-3.83, 2.71, 11.65], [-3.83, 1.81, 12.93], [-5.11, 0.9, 12.93], [-5.11, 0.0, 14.2], [-3.83, 2.71, 14.2], [-3.83, 1.81, 15.48], [0.0, 0.9, 15.48], [-0.0, 3.61, 16.73], [-3.83, 2.71, 16.76], [-3.82, 1.81, 18.03], [-5.11, 0.92, 18.07], [-5.11, 3.43, 19.13], [-3.82, 2.75, 19.3], [-2.57, 2.22, 31.84], [-0.02, 0.42, 31.63], [-0.01, 2.22, 29.26], [-2.56, 0.41, 29.37], [-2.56, 2.22, 26.73], [-0.01, 0.41, 26.73], [-0.01, 2.22, 24.24], [-2.57, 0.4, 24.05], [-2.56, 2.22, 21.33], [-0.01, 0.43, 21.94]], "relaxed_positions_A": [[-2.55, 3.42, 6.78], [-1.28, 2.76, 6.56], [-1.28, 1.8, 7.78], [-2.55, 0.92, 7.8], [-2.55, 3.61, 9.12], [-1.28, 2.71, 9.11], [-1.28, 1.81, 10.37], [-2.55, 0.9, 10.37], [-2.55, 3.61, 11.65], [-1.28, 2.71, 11.65], [-1.28, 1.81, 12.93], [-2.55, 0.9, 12.93], [-2.55, 0.0, 14.2], [-1.28, 2.71, 14.2], [-1.28, 1.81, 15.48], [-2.55, 0.9, 15.48], [-2.55, -0.0, 16.75], [-1.27, 2.7, 16.75], [-1.28, 1.8, 18.06], [-2.55, 0.93, 18.03], [-2.55, 3.59, 19.24], [-1.28, 2.74, 19.29], [-0.0, 3.42, 6.78], [-3.83, 2.76, 6.56], [-3.83, 1.8, 7.78], [-0.0, 0.92, 7.8], [-5.11, 3.61, 9.12], [-3.83, 2.71, 9.11], [-3.83, 1.81, 10.37], [-5.11, 0.9, 10.37], [0.0, 3.61, 11.65], [-3.83, 2.71, 11.65], [-3.83, 1.81, 12.93], [-5.11, 0.9, 12.93], [-5.11, 0.0, 14.2], [-3.83, 2.71, 14.2], [-3.83, 1.81, 15.48], [0.0, 0.9, 15.48], [-0.0, 3.6, 16.74], [-3.83, 2.71, 16.75], [-3.82, 1.8, 18.06], [-5.11, 0.9, 18.06], [-5.11, 3.42, 19.12], [-3.82, 2.74, 19.29], [-2.56, 2.09, 31.82], [-0.01, 0.29, 31.61], [-0.01, 2.09, 29.24], [-2.56, 0.28, 29.35], [-2.56, 2.09, 26.71], [-0.0, 0.28, 26.71], [-0.0, 2.1, 24.23], [-2.56, 0.28, 24.09], [-2.56, 2.12, 21.27], [-0.0, 0.34, 21.94]], "largest_force_eV_per_A": 0.056}, "run_times": ["structure search with the learned potential PET-MAD and D3 (54 atoms): 127 s on 16 vCPUs (AMD EPYC).", "r²SCAN+rVV10 potentials and edges of a bulk crystal in our DFT code (2 atoms): 5 s on 16 vCPUs (AMD EPYC).", "HSE06 band edges of a bulk crystal in our DFT code (2 atoms): 6 s on 16 vCPUs (AMD EPYC).", "r²SCAN+rVV10 relaxation of a slab in our DFT code, 3 runs (10 to 54 atoms): 47 to 260 s each on 16 vCPUs (Intel Xeon).", "r²SCAN+rVV10 single point of a slab in our DFT code, 3 runs (10 to 54 atoms): 7 to 36 s each on 16 vCPUs (AMD EPYC)."]}